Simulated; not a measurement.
{"formula": "Ba2VS3F2", "space_group": "Pnma", "property": "magnetic ground state among collinear orders", "method": {"name": "r²SCAN", "program": "dft", "known_error": "On insulators without a U in our tests, it told rightly whether a magnet has a net moment or is an antiferromagnet in 124 of 135, missed measured ordered moments by 0.4 μB on average, and gave an order to 9 of 22 that really have none. Its competing phases and elements may have used one too. Put on one zero, their energies agreed within 0.13 meV per atom in nine of ten, but about one magnetic run in fifty ended in another state."}, "notes": ["The moments are spins alone, and a site's is that within a sphere whose radius is about 0.4 of its atom's shortest bond.", "A label such as S1 counts that element's sites, in the structure's order."], "caution": "Some of these results are doubtful; see the notes after them.", "values": {"magnetic_order": "ferromagnetic", "kind_of_order_is_decided_in_this_method": false, "net_moment_μB_per_formula_unit": 1.0, "magnetisation_T": 0.063, "site_moments_μB": {"V": 0.96, "S1": -0.04, "S2": -0.04}, "list_of_orders": [{"order": "parallel spins", "energy_meV_per_magnetic_atom": 0}, {"order": "spins opposed in none of the V–V pairs at 3.67 Å, none at 5.38 Å and half at 9.64 Å", "energy_meV_per_magnetic_atom": 0.0}, {"order": "spins opposed in none of the V–V pairs at 3.67 Å, none at 5.38 Å and all at 9.64 Å", "energy_meV_per_magnetic_atom": 0.0}, {"order": "spins opposed in none of the V–V pairs at 3.67 Å, all at 5.38 Å and half at 9.64 Å", "energy_meV_per_magnetic_atom": 0.1}, {"order": "spins opposed in all of the V–V pairs at 3.67 Å, all at 5.38 Å and none at 9.64 Å (0.8 μB on V)", "energy_meV_per_magnetic_atom": 33}]}, "structure": {"cell": {"a": 6.168, "b": 18.707, "c": 6.394}, "sites": [["Ba", "8d", 0.2489, 0.0784, 0.0027], ["V", "4c", 0.3369, 0.25, 0.4053], ["S", "4c", 0.2089, 0.25, 0.0739], ["S", "8d", 0.2494, 0.1446, 0.5198], ["F", "8d", -0.0002, 0.4999, 0.749]], "relaxed_in": "r²SCAN", "starting_structure": "a guess, made by putting other elements into another crystal's structure, and relaxing or resizing it with learned potentials"}, "ground_state": {"method": "r²SCAN", "program": "dft", "energy_above_hull_meV_per_atom": 0}, "notes_on_the_results": {"notes": ["By their coarse meshes of k-points, the list's energies can be several meV off.", "The magnetic order is undecided, since the lowest states are too close to rank with confidence. One of them has opposed spins and no net moment, and the values are for another.", "This is the lowest state found from 16 collinear starts. The list's distances and energies, per V, are from rougher runs with fewer k-points, on the structure relaxed from parallel spins. The list leaves out further states, from +16.3 up.", "Without a U, the gap in r²SCAN of a compound with moments on an open d shell can be several times too narrow."]}}